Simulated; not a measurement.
{"material": "P4₂/nmc ZrO₂(100) on F-43m BN(110)", "family": "junctions of semiconductors and insulators", "design": {"substrate": "BN F-43m", "film": "ZrO2 P4_2/nmc", "fit": 1}, "method": "One abrupt interface between two stoichiometric slabs in vacuum, at 0 K, with the film strained to the substrate. Indices are on the axes of each space group's standard setting. Each crystal was relaxed beforehand in r²SCAN+rVV10 in VASP. The learned potential PET-MAD ranked its faces and endings, and with D3 chose the arrangement, and but for magnetic metals and some other magnets set the film's thinning and inner displacements and each slab's far face, which DFT holds as they are. r²SCAN+rVV10 in our DFT code (PAW, 480 eV, dipole correction) relaxed up to 6 Å on each side of the interface, and the same atoms of each slab alone, for up to three pairs of endings. The values are those of the pair with the highest work of separation less the cost of its two cuts, which is the potential's less what the bare slabs gain in DFT. Band edges are those of the unstrained bulk crystals in HSE06, plus any spin–orbit shift from r²SCAN in VASP, lined up by the atoms' potentials in each slab's middle, and followed to the interface along any field there.", "check_against_measurements": {"summary": "The valence offsets were compared with published measurements on 103 pairs, whatever face was measured, and the conduction offsets on 40, many of them derived from measured gaps. They were 0.91 and 0.93 eV off (root mean square). Half of the valence offsets were within 0.38 eV, but 19 missed by over 1 eV, and the worst by 3.9 eV. Sorted afterwards, those with a face that is said to be made neutral by a partly filled plane, or with a warning of a field, did no better than predicting no change, and those with a gap of over 6 eV were about 1.2 eV off. The work and the dipole are unchecked. About a fifth of the library was added after this comparison: most of its magnets, ordered alloys and semimetals, every crystal of over 24 atoms, and those with Pr, Nd or a noble gas.", "properties": {"valence offset": {"bar": "missed, with a mean error in a change of 0.92 eV, against a bar of 0.35 and 1.76 for predicting no change", "least_change_taken_as_resolved": "0.95 eV"}, "conduction offset": {"bar": "missed, with a mean error in a change of 0.70 eV, against a bar of 0.35 and 1.42 for predicting no change", "least_change_taken_as_resolved": "0.95 eV"}}}, "known_limit": "Our DFT code often warns that a k-mesh, which is shifted off Γ, lacks the crystal's symmetry. For 107 bulk crystals with that warning, the HSE06 gaps were within 0.1 eV of VASP's. Its effect on the slabs is untested.", "warnings": ["Nothing tests how far the two crystals would react in time, or whether this interface could be grown. Other faces, endings or oxygen contents can give very different values."], "substrate": {"formula": "BN", "space_group": "F-43m", "lattice_lengths_A": [3.611, 3.611, 3.611], "face": "(110)", "cells_in_the_ending": 1, "outer_planes_before_relaxing": "BN, BN at 1.3 Å, BN at 2.6 Å", "on_the_relaxed_bare_face": "each element's outermost atom lies at a depth of 0.0 Å for N and 0.2 Å for B", "hse06_gap_eV": 5.79, "r2scan_rvv10_gap_without_spin_orbit_coupling_eV": 4.96, "spin_orbit_coupling_included": false, "bare_ionisation_energy_eV": 7.97, "bare_electron_affinity_eV": 2.18}, "film": {"formula": "ZrO2", "space_group": "P4_2/nmc", "lattice_lengths_A": [3.596, 3.596, 5.201], "face": "(100)", "cells_in_the_ending": 1, "outer_planes_before_relaxing": "ZrO₂, ZrO₂ at 1.8 Å", "on_the_relaxed_bare_face": "each element's outermost atom lies at a depth of 0.0 Å for O and 0.3 Å for Zr", "note": "The lattice lengths are the unstrained crystal's, and the bare levels the strained film's.", "hse06_gap_eV": 5.69, "r2scan_rvv10_gap_without_spin_orbit_coupling_eV": 4.58, "spin_orbit_coupling_included": true, "bare_ionisation_energy_eV": 6.93, "bare_electron_affinity_eV": 1.24}, "fit": "1 cell of ZrO₂(100) on 2 of BN(110), with [010] along [001], in 18.4 Å² and 77 atoms; the film is strained by +0.4% and −1.8% in the plane and +0.3% along its normal", "values": {"valence_offset_eV": -1.67, "conduction_offset_eV": -1.77, "work_of_separation_J_per_m2": 2.44, "shortest_distance_across_A": 1.53, "interface_dipole_eV": -2.71, "alignment": "staggered (type II), with the lower conduction edge in ZrO₂ and the higher valence edge in BN"}, "standard_errors": {}, "definitions": {"valence_offset_eV": "The film's valence edge less the substrate's.", "conduction_offset_eV": "The film's conduction edge less the substrate's.", "work_of_separation_J_per_m2": "The energy to part the interface into two relaxed slabs, with the film still strained.", "shortest_distance_across_A": "The shortest distance between an atom of the substrate and one of the film.", "interface_dipole_eV": "How far joining raises the film's levels against the substrate's, from where a common vacuum level puts them."}, "search": ["the learned potential PET-MAD, with D3's dispersion, relaxed 32 placings, and has a work of separation of 2.51 J/m² for this one", "BN ends, before relaxing and in one cell of its face, in BN, BN at 1.3 Å, BN at 2.6 Å", "ZrO₂ ends, before relaxing and in one cell of its face, in ZrO₂, ZrO₂ at 1.8 Å"], "other_endings": [], "bonding": "shortest distance across 1.53 Å (O–B, the film's atom first); contacts within 1.17 times their covalent radii and 0.7 Å of both atoms' shortest: O–B 5.4 per nm² at 1.53 Å, Zr–N 5.4 per nm² at 2.13 Å, Zr–B 5.4 per nm² at 2.69 Å", "structure": {"cell_A": [[0.0, 3.611, 0.0], [-5.106, 0.0, 0.0], [0.0, 0.0, 46.08]], "symbols": "B N B N B N B N B N B N B N B N B N B N B N B N B N B N B N B N B N B N B N B N B N B N Zr O O Zr O O Zr O O Zr O O Zr O O Zr O O Zr O O Zr O O Zr O O Zr O O Zr O O", "substrate_atoms": 44, "positions_from_the_learned_potential_A": [[-2.55, 3.42, 6.97], [-1.28, 2.76, 6.75], [-1.28, 1.8, 7.97], [-2.55, 0.92, 7.99], [-2.55, 3.61, 9.32], [-1.28, 2.71, 9.3], [-1.28, 1.81, 10.57], [-2.55, 0.9, 10.57], [-2.55, 3.61, 11.84], [-1.28, 2.71, 11.84], [-1.28, 1.81, 13.12], [-2.55, 0.9, 13.12], [-2.55, 0.0, 14.4], [-1.28, 2.71, 14.4], [-1.28, 1.81, 15.67], [-2.55, 0.9, 15.67], [-2.55, 0.0, 16.96], [-1.28, 2.71, 16.94], [-1.29, 1.81, 18.25], [-2.55, 0.91, 18.26], [-2.52, 3.57, 19.6], [-1.25, 2.73, 19.47], [-0.0, 3.42, 6.97], [-3.83, 2.76, 6.75], [-3.83, 1.8, 7.97], [-0.0, 0.92, 7.99], [-5.11, 3.61, 9.32], [-3.83, 2.71, 9.3], [-3.83, 1.81, 10.57], [-5.11, 0.9, 10.57], [0.0, 3.61, 11.84], [-3.83, 2.71, 11.84], [-3.83, 1.81, 13.12], [-5.11, 0.9, 13.12], [-5.11, 0.0, 14.4], [-3.83, 2.71, 14.4], [-3.83, 1.81, 15.67], [0.0, 0.9, 15.67], [-0.0, 3.6, 16.92], [-3.83, 2.7, 16.93], [-3.81, 1.79, 18.21], [-0.0, 0.92, 18.22], [-0.03, 3.44, 19.23], [-3.85, 2.73, 19.41], [-4.43, 2.24, 39.01], [-0.45, 0.44, 39.33], [-3.12, 0.44, 39.28], [-1.84, 0.44, 37.7], [-0.66, 2.24, 37.46], [-3.18, 2.24, 37.44], [-4.1, 2.24, 35.53], [-5.06, 0.44, 35.53], [-2.51, 0.44, 35.67], [-1.5, 0.44, 33.83], [-0.47, 2.24, 33.83], [-3.02, 2.24, 33.83], [-4.05, 2.24, 32.03], [-5.08, 0.43, 32.02], [-2.53, 0.43, 32.03], [-1.5, 0.44, 30.22], [-0.47, 2.24, 30.22], [-3.02, 2.24, 30.22], [-4.05, 2.24, 28.42], [-5.08, 0.43, 28.42], [-2.53, 0.43, 28.42], [-1.5, 0.44, 26.61], [-0.47, 2.24, 26.62], [-3.02, 2.24, 26.61], [-4.09, 2.24, 24.88], [-5.1, 0.44, 24.83], [-2.55, 0.44, 24.81], [-1.59, 0.44, 22.93], [-0.55, 2.24, 23.1], [-3.02, 2.25, 23.02], [-4.23, 2.16, 21.43], [-0.07, 0.41, 21.43], [-2.66, 0.55, 20.98]], "relaxed_positions_A": [[-2.55, 3.42, 6.97], [-1.28, 2.76, 6.75], [-1.28, 1.8, 7.97], [-2.55, 0.92, 7.99], [-2.55, 3.61, 9.32], [-1.28, 2.71, 9.3], [-1.28, 1.81, 10.57], [-2.55, 0.9, 10.57], [-2.55, 3.61, 11.84], [-1.28, 2.71, 11.84], [-1.28, 1.81, 13.12], [-2.55, 0.9, 13.12], [-2.55, 0.0, 14.4], [-1.28, 2.71, 14.4], [-1.28, 1.81, 15.67], [-2.55, 0.9, 15.67], [-2.55, -0.0, 16.96], [-1.28, 2.71, 16.94], [-1.3, 1.81, 18.27], [-2.55, 0.91, 18.27], [-2.53, 3.56, 19.59], [-1.25, 2.72, 19.5], [-0.0, 3.42, 6.97], [-3.83, 2.76, 6.75], [-3.83, 1.8, 7.97], [-0.0, 0.92, 7.99], [-5.11, 3.61, 9.32], [-3.83, 2.71, 9.3], [-3.83, 1.81, 10.57], [-5.11, 0.9, 10.57], [0.0, 3.61, 11.84], [-3.83, 2.71, 11.84], [-3.83, 1.81, 13.12], [-5.11, 0.9, 13.12], [-5.11, 0.0, 14.4], [-3.83, 2.71, 14.4], [-3.83, 1.81, 15.67], [0.0, 0.9, 15.67], [-0.0, 3.6, 16.92], [-3.83, 2.7, 16.94], [-3.81, 1.78, 18.23], [-0.01, 0.92, 18.23], [-0.04, 3.45, 19.24], [-3.86, 2.73, 19.43], [-4.47, 2.25, 39.03], [-0.48, 0.44, 39.35], [-3.16, 0.45, 39.3], [-1.88, 0.44, 37.72], [-0.69, 2.25, 37.49], [-3.22, 2.25, 37.46], [-4.14, 2.25, 35.55], [-5.09, 0.44, 35.55], [-2.55, 0.45, 35.69], [-1.53, 0.44, 33.85], [-0.5, 2.25, 33.85], [-3.06, 2.25, 33.85], [-4.09, 2.25, 32.05], [-5.12, 0.44, 32.05], [-2.57, 0.44, 32.05], [-1.53, 0.44, 30.24], [-0.5, 2.25, 30.24], [-3.06, 2.25, 30.24], [-4.09, 2.25, 28.44], [-5.12, 0.44, 28.44], [-2.57, 0.44, 28.44], [-1.53, 0.44, 26.64], [-0.5, 2.25, 26.64], [-3.06, 2.25, 26.64], [-4.12, 2.25, 24.88], [-5.12, 0.44, 24.88], [-2.57, 0.45, 24.82], [-1.63, 0.44, 22.93], [-0.58, 2.24, 23.14], [-3.06, 2.26, 23.03], [-4.27, 2.16, 21.44], [-0.1, 0.41, 21.47], [-2.69, 0.56, 20.99]], "largest_force_eV_per_A": 0.192}, "run_times": ["structure search with the learned potential PET-MAD and D3 (77 atoms): 349 s on 16 vCPUs (AMD EPYC).", "r²SCAN+rVV10 potentials and edges of a bulk crystal in our DFT code, 2 runs (2 to 6 atoms): 4 to 5 s each on 16 vCPUs (AMD EPYC).", "HSE06 band edges of a bulk crystal in our DFT code, 2 runs (2 to 6 atoms): 6 s each on 16 vCPUs (AMD EPYC).", "r²SCAN+rVV10 relaxation of a slab in our DFT code, 3 runs (33 to 77 atoms): 35 to 251 s each on 16 vCPUs (AMD EPYC).", "r²SCAN+rVV10 single point of a slab in our DFT code, 3 runs (33 to 77 atoms): 16 to 42 s each on 16 vCPUs (AMD EPYC)."]}